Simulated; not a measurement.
{"formula": "Sr6Cu2N", "space_group": "P2_1/c", "property": "Bader charges", "method": {"name": "r²SCAN, with Bader's analysis of the density", "program": "our DFT code", "known_error": "In our tests on over 100 crystals, our DFT code's and VASP's mean charges of an element differed by 0.01 e in the median, and by about 0.3 e at most, in perchlorates, where our DFT code's match a calculation with all the electrons."}, "notes": ["A Bader charge is not an oxidation state: in a salt it's usually smaller, and in an alloy it also counts how the atoms share the space.", "Our own script averages the atoms' charges, and gives any maximum of the density on a bond between two like atoms of a non-metal or metalloid to those atoms.", "Electrons between the atoms, as in an electride, count as an atom's unless the density has a maximum there."], "values": {"mean_charges_e": {"Sr": 1.11, "Cu": -2.29, "N": -2.07}, "mean_basin_volumes_Å3": {"Sr": 27.6, "Cu": 57.8, "N": 22.3}}, "structure": {"cell": {"a": 7.268, "b": 7.983, "c": 12.63, "beta": 124.07}, "sites": [["Sr", "4e", 0.1098, 0.036, 0.2323], ["Sr", "4e", 0.2151, 0.7106, 0.0601], ["Sr", "4e", 0.3552, 0.1633, 0.0585], ["Cu", "4e", 0.2908, 0.1002, 0.753], ["N", "2a", 0, 0, 0]], "relaxed_in": "r²SCAN", "starting_structure": "a guess, made by putting other elements into a known structure and scaling its cell"}, "ground_state": {"method": "r²SCAN", "program": "our DFT code", "energy_above_hull_meV_per_atom": 68, "magnetic_order": "none"}, "run_times": {"this_property": ["Our DFT code, r²SCAN single point with Bader charges (18 atoms, 160 k-points): 48 s on 16 vCPUs (Intel Xeon)."]}}